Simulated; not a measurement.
{"formula": "Sc8IrGa3", "space_group": "P6_3mc", "property": "plasma frequency and Fermi velocity", "method": {"name": "r²SCAN", "program": "The DFT code and BoltzTraP2 26.3.1", "known_error": "In our tests on 28 metals, its plasma frequencies missed the measured ones by 13% in the median and were mostly too high, most of all in the magnets Fe and FeSn, at 1.7 and 2.6 times the measured."}, "notes": ["BoltzTraP2 interpolated the bands from 264 irreducible k-points. The sums over the Fermi surface are at 300 K, without spin–orbit coupling. The plasma frequency is Drude's, unscreened. All electrons are taken to have one mean free path λ, which isn't calculated. Correlations that make electrons heavier are left out."], "caution": "Some of these results are doubtful; see the notes after them.", "values": {"plasma_frequency_eV": 0.51, "rms_fermi_velocity_1e5_m_per_s": 1.7, "resistivity_times_mean_free_path_1e-16_ohm_m2": 355, "lowest_plasma_frequency_eV": 0.39, "highest_plasma_frequency_eV": 0.57, "resistivity_times_mean_free_path_along_best_axis_1e-16_ohm_m2": 312, "resistivity_times_mean_free_path_along_worst_axis_1e-16_ohm_m2": 491}, "structure": {"cell": {"a": 9.42, "c": 6.402}, "sites": [["Sc", "2a", 0, 0, 0], ["Sc", "2b", "1/3", "2/3", 0.1214], ["Sc", "6c", 0.1708, 0.8292, 0.7727], ["Sc", "6c", 0.4714, 0.5286, 0.4831], ["Ir", "2b", "1/3", "2/3", 0.7152], ["Ga", "6c", 0.1642, 0.8358, 0.2366]], "relaxed_in": "r²SCAN", "starting_structure": "a guess, made by putting other elements into another crystal's structure, and relaxing or resizing it with learned potentials"}, "ground_state": {"method": "r²SCAN", "program": "dft", "energy_above_hull_meV_per_atom": 0, "magnetic_order": "none"}, "notes_on_the_results": {"notes": ["The plasma frequency is 0.57 eV in the ab plane and 0.39 along c, with a root mean square of 0.51. On their own k-mesh, these sums have 0.072 states per eV and atom at the Fermi level.", "The resistivity times λ is 312 × 10⁻¹⁶ Ω m² in the ab plane and 491 along c, with a harmonic mean of 355.", "In this method it has few carriers, whose number rests on a slight overlap of the bands, so these figures are only rough.", "The remaining notes are on the crystal's structure and ground state.", "The ground state's bands, in r²SCAN, touch or overlap only slightly, and that functional can close a real gap.", "Spin–orbit coupling takes the ground state's density of states at the Fermi level from 0.12 to 0.18 per eV per atom."]}, "run_times": {"this_property": ["r²SCAN single point with band energies, 7 runs (24 atoms, 150 k-points): from 23 s (bands at 25 k-points) to 2.6 min (bands at 320 k-points) on 16 vCPUs (AMD EPYC), summing to 11 min.", "BoltzTraP2, band interpolation and Boltzmann transport, 4 runs (24 atoms, 10 bands): from 3 s (25 irreducible k-points) to 4 s (264 irreducible k-points) on 4 vCPUs (AMD EPYC), summing to 14 s.", "Together these used 3.1 vCPU-hours."]}}